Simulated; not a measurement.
{"material": "amorphous Ge₂₈Si₁₀Ga₅Te₂₉.₁S₂₇.₉", "family": "chalcogenide glasses", "design": {"Ge": 28, "As": 0, "Sb": 0, "Si": 10, "Ga": 5, "chalcogens": {"Te": 51, "S": 49}}, "nominal_atomic_percent": {"Ge": 28, "Si": 10, "Ga": 5, "Te": 29.07, "S": 27.93}, "method": "One small cell of this glass, which a learned potential quenched from the melt. r²SCAN-D3 in the DFT code relaxed the atoms without spin, in a cell whose volume the potential had set, and HSE06 was run on the result. A gap lies between a cell's highest filled and lowest empty levels at Γ. The gap without tail states leaves about four orbitals per hundred atoms out of each band. The formation energy is from the elements' crystals, with no correction. The quench is many orders of magnitude faster than any real melt's, and the glass has no hydrogen or pores, so a deposited film may be denser or lighter. This composition may crystallise or unmix when it is really melted. In tests r²SCAN-D3 lowered the potential's resting cells by 20 to 75 meV/atom, so the potential's structures are approximate.", "check_against_measurements": "None of these values has been checked against measurements.", "atoms_in_the_cell": {"Ga": 4, "Ge": 22, "S": 22, "Si": 8, "Te": 23}, "shows_crystalline_order": false, "formation_energy_ev_per_atom": -0.217, "r2scan_gap_ev": 0.466, "r2scan_gap_without_tail_states_ev": 1.537, "hse06_gap_ev": 0.757, "hse06_gap_without_tail_states_ev": 1.936, "relaxation": {"converged": true, "steps": 9, "energy_change_ev": -1.624, "largest_force_left_ev_per_angstrom": 0.05}, "structure_from_the_learned_potential": {"cubic_cell_side_angstrom": 13.322, "positions_angstrom": {"Ga": [[12.315, 13.176, 10.202], [6.374, 0.668, 1.063], [3.671, 9.175, 6.159], [2.515, 5.426, 12.94]], "Ge": [[6.555, 7.03, 7.128], [8.829, 0.642, 8.274], [9.808, 11.597, 8.664], [5.789, 12.55, 12.381], [5.524, 8.977, 12.739], [1.984, 6.849, 3.162], [8.524, 10.25, 1.872], [6.811, 8.28, 9.257], [7.21, 4.862, 10.522], [2.207, 11.164, 11.059], [7.399, 11.137, 6.07], [11.832, 2.216, 9.859], [5.505, 4.517, 1.825], [12.253, 7.619, 11.464], [11.019, 9.189, 8.44], [3.676, 5.795, 9.504], [12.341, 6.732, 6.271], [13.16, 7.442, 1.911], [4.656, 10.327, 3.139], [5.425, 7.078, 1.202], [2.439, 1.74, 11.54], [3.441, 3.124, 2.342]], "S": [[2.377, 10.073, 7.815], [10.568, 11.325, 1.38], [10.096, 5.036, 4.37], [10.548, 11.928, 10.762], [8.129, 7.646, 5.568], [11.838, 5.651, 1.278], [13.02, 9.332, 9.728], [12.807, 2.227, 5.522], [11.051, 1.376, 2.407], [5.096, 10.878, 5.54], [0.075, 12.58, 8.253], [8.568, 6.785, 2.167], [2.565, 3.486, 4.441], [11.548, 8.184, 3.377], [1.107, 6.865, 7.382], [2.721, 0.752, 6.396], [12.377, 9.36, 6.493], [5.731, 8.273, 3.096], [3.061, 7.177, 1.025], [11.177, 12.451, 4.734], [4.469, 7.091, 6.334], [0.987, 0.334, 3.394]], "Si": [[1.69, 0.598, 8.286], [10.587, 6.407, 2.786], [1.464, 1.727, 4.935], [10.217, 12.779, 2.844], [8.195, 6.039, 4.161], [0.673, 8.862, 7.825], [8.393, 3.06, 11.64], [12.327, 0.783, 4.02]], "Te": [[10.885, 3.379, 11.971], [3.745, 10.898, 0.048], [2.132, 9.409, 3.983], [4.418, 8.386, 10.347], [10.695, 6.52, 8.427], [0.603, 13.086, 12.276], [7.661, 10.604, 12.548], [7.399, 1.063, 10.491], [4.19, 0.659, 2.466], [6.767, 4.537, 7.946], [1.084, 2.901, 9.284], [6.305, 4.406, 4.334], [4.732, 4.449, 11.68], [7.621, 2.996, 0.818], [7.055, 0.488, 6.426], [7.675, 12.648, 3.021], [1.387, 3.378, 0.726], [8.24, 7.153, 11.166], [7.184, 10.844, 8.919], [3.662, 13.172, 9.757], [0.05, 9.175, 13.296], [1.189, 6.082, 10.843], [10.249, 2.777, 7.926]]}}, "structure_relaxed_by_dft": {"cubic_cell_side_angstrom": 13.322, "positions_angstrom": {"Ga": [[12.167, 12.965, 10.265], [6.623, 0.592, 0.848], [3.604, 9.199, 6.187], [2.485, 5.517, 13.015]], "Ge": [[6.546, 6.99, 7.225], [9.259, 0.494, 8.048], [9.977, 11.282, 8.424], [6.185, 12.681, 12.0], [5.427, 9.146, 12.722], [1.88, 6.882, 3.178], [8.852, 10.289, 1.848], [6.919, 8.369, 9.258], [7.209, 4.922, 10.667], [2.067, 11.013, 11.204], [7.343, 11.213, 5.951], [11.696, 2.071, 9.926], [5.511, 4.688, 1.888], [12.357, 7.578, 11.435], [10.882, 8.743, 8.367], [3.692, 5.867, 9.574], [12.503, 6.455, 6.221], [13.064, 7.609, 1.945], [4.428, 10.615, 3.246], [5.213, 7.366, 1.24], [2.427, 1.478, 11.606], [3.522, 3.054, 2.279]], "S": [[2.265, 9.997, 7.86], [10.671, 11.696, 1.169], [10.14, 5.113, 4.358], [10.504, 11.537, 10.647], [8.047, 7.608, 5.669], [11.793, 5.788, 1.258], [12.874, 9.187, 9.683], [12.924, 2.367, 5.519], [11.039, 1.616, 2.518], [4.946, 10.985, 5.626], [13.126, 12.557, 8.184], [8.431, 6.804, 2.241], [2.84, 3.39, 4.437], [11.365, 8.344, 3.301], [1.253, 6.665, 7.481], [2.652, 0.756, 6.509], [12.38, 8.955, 6.488], [5.727, 8.655, 2.956], [2.913, 7.362, 1.009], [11.249, 12.523, 4.662], [4.434, 7.119, 6.541], [1.008, 0.427, 3.352]], "Si": [[1.521, 0.422, 8.306], [10.495, 6.494, 2.749], [1.569, 1.75, 4.94], [10.265, 12.952, 2.781], [8.193, 6.004, 4.229], [0.684, 8.625, 7.889], [8.419, 3.104, 11.766], [12.359, 0.925, 4.053]], "Te": [[10.887, 3.531, 11.999], [3.713, 10.994, 0.099], [2.037, 9.474, 4.03], [4.482, 8.502, 10.264], [10.799, 6.033, 8.304], [0.487, 13.003, 12.357], [7.721, 10.482, 12.574], [7.598, 1.155, 10.436], [4.268, 0.613, 2.076], [6.553, 4.534, 8.126], [1.001, 2.677, 9.438], [6.344, 4.34, 4.398], [4.743, 4.501, 11.756], [7.645, 3.16, 0.974], [7.111, 0.53, 6.583], [7.743, 12.566, 3.016], [1.42, 3.481, 0.832], [8.336, 7.206, 11.118], [7.232, 10.918, 8.763], [3.512, 12.913, 9.691], [13.225, 9.289, 13.288], [1.207, 5.988, 10.869], [10.305, 2.94, 7.914]]}}, "run_times": ["a learned potential's quench at 0.5 K/ps in LAMMPS, 4 melts to a run, 4 runs (399 to 401 atoms): 7,504 to 7,634 s each on 4 vCPUs (AMD EPYC).", "a learned potential's quench of 6 small cells in LAMMPS (79 atoms): 294 s on 4 vCPUs (AMD EPYC).", "r²SCAN-D3 relaxation, 6 runs (79 to 82 atoms): 96 to 404 s each on 16 vCPUs (AMD EPYC, Intel Xeon).", "r²SCAN-D3 single point, 6 runs (79 to 82 atoms): 10 to 14 s each on 16 vCPUs (AMD EPYC).", "HSE06 single point, 6 runs (79 to 82 atoms): 30 to 36 s each on 16 vCPUs (AMD EPYC)."]}